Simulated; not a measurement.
{"formula": "Cs8Au5At", "space_group": "I-4", "property": "plasma frequency and Fermi velocity", "method": {"name": "r²SCAN", "program": "The DFT code and BoltzTraP2 26.3.1", "known_error": "In our tests on 28 metals, its plasma frequencies missed the measured ones by 13% in the median and were mostly too high, most of all in the magnets Fe and FeSn, at 1.7 and 2.6 times the measured."}, "notes": ["BoltzTraP2 interpolated the bands from 910 irreducible k-points. The sums over the Fermi surface are at 300 K, without spin–orbit coupling. The plasma frequency is Drude's, unscreened. All electrons are taken to have one mean free path λ, which isn't calculated. Correlations that make electrons heavier are left out.", "The remaining notes are on the crystal's structure and ground state.", "Nearly all the compounds of At from which the hull is built are copies of like elements' compounds, so a missing competing phase is likelier than usual.", "Spin–orbit coupling, left out unless a result names it, is strong in At. In our r²SCAN tests it raised four astatides' formation energies by 0.2 eV per At atom, lowered KAtF₄'s by as much, and narrowed the astatides' gaps by up to 0.9 eV."], "values": {"plasma_frequency_eV": 0.99, "rms_fermi_velocity_1e5_m_per_s": 1.47, "resistivity_times_mean_free_path_1e-16_ohm_m2": 77.4, "lowest_plasma_frequency_eV": 0.91, "highest_plasma_frequency_eV": 1.03, "resistivity_times_mean_free_path_along_best_axis_1e-16_ohm_m2": 72.8, "resistivity_times_mean_free_path_along_worst_axis_1e-16_ohm_m2": 88.5}, "structure": {"cell": {"a": 11.03, "c": 10.916}, "sites": [["Cs", "8g", 0.0751, 0.3183, 0.9396], ["Cs", "8g", 0.0761, 0.164, 0.3015], ["Au", "2a", 0, 0, 0], ["Au", "8g", 0.13, 0.2491, 0.6191], ["At", "2c", 0, 0.5, 0.25]], "relaxed_in": "r²SCAN", "starting_structure": "a guess, made by putting other elements into another crystal's structure, with its cell estimated from like compounds, by learned potentials and a fit to DFT's volumes"}, "ground_state": {"method": "r²SCAN", "program": "dft", "energy_above_hull_meV_per_atom": 28, "magnetic_order": "none"}, "notes_on_the_results": {"notes": ["The plasma frequency is 1.03 eV in the ab plane and 0.91 along c, with a root mean square of 0.99. On their own k-mesh, these sums have 0.83 states per eV and atom at the Fermi level.", "The resistivity times λ is 72.8 × 10⁻¹⁶ Ω m² in the ab plane and 88.5 along c, with a harmonic mean of 77.4.", "The remaining notes are on the crystal's structure and ground state.", "The ground state's Fermi level lies about 0.2 eV above a gap of about 3.0 eV, with 2 electrons between them for every 14 atoms."]}, "run_times": {"this_property": ["r²SCAN single point with band energies, 9 runs (14 atoms, 4×4×4 k-mesh): from 44 s (bands at 20 k-points) to 11 min (bands at 910 k-points) on 16 vCPUs, summing to 33 min.", "BoltzTraP2, band interpolation and Boltzmann transport, 5 runs (14 atoms, 5 bands): from 3 s (46 irreducible k-points) to 9 s (910 irreducible k-points) on 4 vCPUs (Intel Xeon), summing to 24 s.", "Together these used 8.8 vCPU-hours."]}}